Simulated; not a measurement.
{"reaction": "CuI + Al(CH3)3 → Cu(CH3) + Al(CH3)2I", "what": "Exchange of ligands in the gas: I on Cu changes places with CH3 on the Al of Al(CH3)3.", "about": "One reaction of two uncharged molecules in the gas. The first is a precursor for atomic layer or chemical vapour deposition, a fragment of one or the product of its earlier exchanges, and the other a co-reactant, etchant, by-product or radical that it may meet. Such reactions run where doses overlap, and are only analogues of those on a surface. The reaction was listed by rule, so the same pair may react faster in another way, and its molecules may never have been made. Each is taken as a monomer, though some, such as BH3 and many of Al's, dimerise. Formulas show which atoms are joined, and no multiple bonds.", "method": {"program": "PySCF 2.15.1, in Gaussian basis sets with density fitting. Elements beyond Kr have scalar-relativistic core potentials, and lighter ones no relativity.", "search": "The learned potential OrbMol-v2 searched each molecule's shapes, conformers and spins. It sought the path from random guesses with the bonds half made, and by drawing the free molecules together, and followed each saddle down on both sides. Isomers of one complex are taken to interconvert freely.", "structures": "The lowest few forms of each molecule and the lowest path's saddles were relaxed in ωB97X-D3(BJ), in def2-TZVP with def2-SVP on C and H. So were that path's intermediates, and the reactants' complex and the deepest one where the potential binds them by over 34 kJ/mol, in one whole spin. That functional also gave the harmonic vibrations (by finite differences), the dipoles, the Mayer bond orders and the Hirshfeld charges, whose free atoms are spherical, spin-restricted Hartree–Fock ones.", "energies": "Single points on those structures in def2-TZVPD, with no counterpoise correction. ωB97M-V is the main method, and each molecule has the spin that is lowest in it. Open shells are unrestricted, and so is a singlet saddle, pair's complex or molecule with a partly filled d shell, where ωB97X-D3(BJ) finds that lower. Those states were tested for stability only in that functional, from which the others start. The d⁰ molecules of Cr, Ru and Os were tested too, unless a doubt says otherwise, but are taken as open shells only where all four functionals prefer that by 8 kJ/mol or more, since exact exchange favours it. Other singlet molecules are restricted and untested. r²SCAN has no exact exchange, and usually puts barriers too low. Spin–orbit coupling is left out, but for the levels of free O, OH and halogen atoms, which are from separate first-order PBE0 runs in our DFT code.", "CCSD(T)": "On restricted Hartree–Fock orbitals with a frozen core, in def2-TZVPP, plus MP2's change on going to def2-QZVPP. It isn't extrapolated to a complete basis. Transition metals' outer s and p shells, and the d shells of Ga to Br and In to I, are correlated in these valence bases with no counterpoise correction, which overbinds their saddles and complexes (by up to 26 kJ/mol, or 39%, in a few tests in MP2).", "thermal_terms": "Ideal gases at 1 bar, of rigid rotors with unscaled harmonic vibrations, each in one conformer. The entropy of modes under about 100 cm⁻¹ is damped by Grimme's formula. All the methods share these terms.", "rates": "Transition-state theory from the free reactants over each saddle, with Eckart's tunnelling. That is in series with their meeting, as hard spheres 5 Å across, and with the products' parting, by detailed balance with such a meeting (or for a single product, with its falling apart at kT/h). They're forward rates, in the limit of high pressure, with any complex in a steady state. An error of 10 kJ/mol changes one eightfold at 300 °C. The shared entropies' error can be tenfold too, and isn't in the spread."}, "known_errors": ["Against measurements on small molecules, ωB97M-V missed three of our five marks. Its reaction enthalpies are off by 7 kJ/mol on average (8%) in 27 cases with no transition metal, which passed, and by 20 (24%) in 14 with one, which missed. Its 16 rates of abstraction are off threefold on average, which passed. Its 12 other rates are off twentyfold, and their changes between like cases by 106%, which missed. The worst are its only two of transition metals: Ti(NMe2)4 with NH3 is ten million times too slow, for no known reason, and Fe(CO)4 with H2, which changes spin, 20,000 times too fast. Its 20 activation energies are off by 7 kJ/mol (42%), which missed. In that order CCSD(T), which lacks that Ti case, is off by 6%, 16%, elevenfold, eightfold and 21%. Four more cases have no calculated rate. Nearly all the rates are of silanes and germanes, and none is of Mo, W, Ru, Rh or Ir, nor of an exchange between centres, a silylation, an addition to an oxo or a transfer of O.", "In 47 random cases with a rate, most of them small, a separate search from other random starts gave one over ten times higher in 1 (2%), by 300,000 times, and over ten times lower in 2.", "DFT refines only the potential's lowest saddle for a stage, unless that fails. "], "molecules": {"CuI": {"spin": "singlet", "reacting_bonds": ["Cu–I 2.37 Å, order 1.04"], "charges_e": ["Cu +0.36"], "dipole_D": 5.15, "symmetry_number": 1}, "Al(CH3)3": {"spin": "singlet", "reacting_bonds": ["Al–C 1.96 Å, order 1.05"], "dipole_D": 0.01, "symmetry_number": 6}, "Cu(CH3)": {"spin": "singlet", "reacting_bonds": ["Cu–C 1.91 Å, order 1.11"], "charges_e": ["Cu +0.27"], "dipole_D": 2.47, "symmetry_number": 3}, "Al(CH3)2I": {"spin": "singlet", "reacting_bonds": ["Al–I 2.47 Å, order 1.13"], "charges_e": ["Al +0.53"], "dipole_D": 2.25, "symmetry_number": 2}}, "reaction_enthalpy_at_298_K_kJ_mol": {"ωB97M-V": 29.6, "PW6B95-D3(BJ)": 25.2, "PBE0-D3(BJ)": 23.2, "r²SCAN-D4": 9.5, "CCSD(T)": 19.6, "range": "20.1 kJ/mol, 94% of their mean size", "signs": "agree"}, "of_which_zero_point_kJ_mol": 0.9, "reaction_entropy_at_298_K_J_mol_K": 4.6, "ωB97M-V_reaction_free_energy_at_1_bar_kJ_mol": {"100 °C": 27.6, "200 °C": 26.9, "300 °C": 26.2, "400 °C": 25.6}, "paths": [{"whole_spin": "singlet", "tries": 64, "path": "The lowest found. A lower one may exist.", "stages": [{"no_barrier": "On the potential the free reactants can fall together into an intermediate with both the old and the new bonds with no barrier. ωB97X-D3(BJ) single points at 24 places on that approach, from +2 to -169 kJ/mol over those molecules in their lowest spins, show none over 4 kJ/mol, though one between two of them wouldn't show, and that functional and basis tend to bind more than ωB97M-V does."}, {"no_barrier": "On the potential the free products can fall together into an intermediate with both the old and the new bonds with no barrier. ωB97X-D3(BJ) single points at 26 places on that approach, from +2 to -204 kJ/mol over those molecules in their lowest spins, show none over 4 kJ/mol, though one between two of them wouldn't show, and that functional and basis tend to bind more than ωB97M-V does."}], "lowest_complexes_found": [{"what": "an intermediate with both the old and the new bonds", "enthalpy_over_the_free_reactants_at_298_K_kJ_mol": {"ωB97M-V": -129.3, "PW6B95-D3(BJ)": -133.2, "PBE0-D3(BJ)": -136.9, "r²SCAN-D4": -154.5, "range": "25.2 kJ/mol, 18% of their mean size", "signs": "agree"}, "entropy_at_298_K_J_mol_K": -153.6, "parting": ["Cu–I 2.44 Å, order 0.78", "Al–C 2.24 Å, order 0.49"], "forming": ["Cu–C 2.01 Å, order 0.67", "Al–I 2.81 Å, order 0.43"], "other_bonds_between_the_two": ["Cu–Al 2.37 Å, order 0.29"], "charge_on_the_first_reactants_atoms_e": 0.16}]}], "rates": {"no_saddle": "The methods enter only by the reaction's free energy, so their agreement says nothing of the rate's error.", "°C": [100, 200, 300, 400], "log10_rate_constant_cm3_per_molecule_and_s": {"ωB97M-V": [-13.4, -12.4, -11.8, -11.4], "PW6B95-D3(BJ)": [-12.8, -12.0, -11.4, -11.1], "PBE0-D3(BJ)": [-12.5, -11.7, -11.2, -10.9], "r²SCAN-D4": [-10.6, -10.3, -10.1, -10.0], "CCSD(T)": [-12.0, -11.4, -10.9, -10.6], "range": [2.8, 2.1, 1.7, 1.4]}, "ωB97M-V_log10_chance_per_collision": [-3.9, -3.0, -2.4, -2.0], "ωB97M-V_limited_at_300_°C_by": "the products' parting, so this is only a ceiling, and the need to line up can make the real rate far lower"}, "doubts": ["Some of these results are doubtful; see the notes after them."], "notes_on_the_results": {"doubts": ["At 100 °C and 1 bar a complex's free energy in ωB97M-V is 72 kJ/mol under both the free reactants' and the products'. So once collisions have cooled it the pair can be held there, and the products may come far more slowly than this rate, which counts only free reactants."]}, "run_times": ["search over shapes, conformers and spins, with the learned potential OrbMol-v2, 4 runs (2 to 13 atoms): 12 to 26 s each on 4 vCPUs (AMD EPYC).", "ωB97X-D3(BJ) relaxations and vibrations, and single points in four functionals, in PySCF, 2 runs (2 to 5 atoms): 55 to 67 s each on 16 vCPUs (AMD EPYC).", "ωB97X-D3(BJ) relaxations and vibrations, and single points in four functionals, in PySCF, 2 runs (10 to 13 atoms): 277 to 320 s each on 4 vCPUs (AMD EPYC).", "search for a reaction's path, with the learned potential OrbMol-v2 (15 atoms): 393 s on 16 vCPUs (AMD EPYC).", "ωB97X-D3(BJ) single points along a path, in PySCF, 2 runs (15 atoms): 375 to 378 s each on 8 vCPUs (AMD EPYC).", "ωB97X-D3(BJ) relaxation of a complex, its vibrations, and single points in four functionals, in PySCF, 2 runs (15 atoms): 694 to 786 s each on 8 vCPUs (AMD EPYC).", "CCSD(T) in a triple-zeta basis, and MP2 in that and a quadruple-zeta one, in PySCF, 2 runs (2 to 5 atoms): 81 to 108 s each on 4 vCPUs (AMD EPYC).", "CCSD(T) in a triple-zeta basis, and MP2 in that and a quadruple-zeta one, in PySCF, 2 runs (10 to 13 atoms): 258 to 398 s each on 8 vCPUs (AMD EPYC)."]}